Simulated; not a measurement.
{"film": "amorphous In–Ga–Zn oxide (In:Ga:Zn = 1:4:1)", "defect": "one added Cl", "series": "Added Cl atoms in amorphous In–Ga–Zn oxide (In:Ga:Zn = 1:4:1), from site to site", "method": "Plane-wave PAW DFT in our DFT code, at the one k-point (¼, ¼, ¼) and at the film's own fixed lattice. r²SCAN found the structures, with the middle of a smooth cutoff at 330 eV in the searches and then at 540 eV. HSE06, DD-PBE0 and HISS are single points at those structures, at 510 eV. DD-PBE0 has 1/ε∞ = 0.294 of exact exchange, by the film's calculated ε∞, and HISS is a double range-separated hybrid. An even number of electrons was relaxed without spin, and then tested for a lower magnetic state in r²SCAN, but not in the hybrids. \"HSE06, relaxed\" is no single point, but has each structure converged again in HSE06. At each charge DFT relaxed starting structures about the site. Where a first round of those gave a form of the wanted sort, with an even number of electrons, a learned potential proposed more. The lowest form of that sort was taken, which needn't be the lowest in the cell. Where hops were searched, it then settled, step by step, into any lower minimum that it reaches with its charge kept, either over less than 0.2 eV or, if that minimum is no hop away, by a way no higher than its lowest hop. The film wasn't annealed about it. Only the ion Cl⁻ was searched, between the film's atoms or in the place of an O that it pushes out. The first starts lay within about 3.5 Å of the chosen O, and were followed wherever they relaxed to. A hop moves the defect by over 1.5 Å, or changes which anions are bonded to each other. It keeps its charge all the way, and in r²SCAN has a barrier back of at least 0.15 eV. Ways on which the charge leaves for a band weren't aimed at, and don't count. A move of under 2.5 Å counts only if the ion both loses a metal and gains one. Changing places with an O was hardly searched. A hop may only cross the void that it's in, and leaving that can take several times as much, so the lowest doesn't show how mobile it is. A hop's barrier is r²SCAN's highest saddle over the start, with no zero-point energy or correction for images. Where it has several, those within 0.1 eV of that one were tested too, and some lower ones, as where its prefactor is large. Its rate adds the waiting time over any of them that lengthens the wait by a quarter or more in some method. An untested one may still be the slowest. A rate is along that one way, and counts no time in any minimum but the start. A hop's end may fall further. A single hop may be undone, so these aren't the activation energies of diffusion. Climbing-image nudged elastic bands (NEBs) ran towards the likeliest neighbouring minima. A saddle was sought at each hump, and any that converged was relaxed down both sides, until saddles, or NEBs with no hump, joined the two ends, or a few rounds had run. The lowest hops found are given, with each sort of end in turn. Rates are from harmonic transition-state theory with quantum modes and no thermal expansion, times Skodje and Truhlar's tunnelling factor for a parabolic barrier. A prefactor is one saddle's rate divided by exp(−barrier/kT), so it includes the zero-point energy, which the barrier leaves out. Every method's rate has r²SCAN's prefactor, in which any other mode within 15 cm⁻¹ of zero counts as 15. The modes are the whole cell's, at the lower cutoff. Structures and charges are r²SCAN's. A way that was still unjoined after a few rounds of NEBs was dropped, unless those put it under every joined hop, in which case more were run. In, Ga and Zn count as bonded to O, F or N within 2.65, 2.35 and 2.5 Å, and to Cl within 0.35 more. Two anions are bonded within 2.1 Å, or 2.3 with Cl. A metal's count of O leaves out an added O₂. Its bond to O is broken or made if it passes that length by 0.15 Å on both sides.", "film's_making": "The film is modelled by 8 cubic, periodic and stoichiometric cells of 174 atoms, with no surface and no hydrogen of their own. A learned potential cooled each from a melt, at 10 K/ps from 1,900 to 700 K, at no pressure. r²SCAN relaxed the cells to zero pressure, though a cube keeps a shear stress of about 1 GPa, and aged them: it put a vacancy (neutral, and +2) or a proton at each O, or a hydride beside each metal atom, relaxed, undid that and relaxed again, and kept any form that was over 0.04 eV lower with no O–O or metal–metal bond. A wider search can still find lower ones. A sputtered or ALD film isn't made so, and its structure may differ.", "known_errors": "At 14 sites of seven such defects in two compositions, r²SCAN's search was repeated with about twice the starts and paths. Two, of F and Cl in an O's place, found lower starts and hadn't ended. Of the others' 14 lowest barriers, eight stayed within 0.05 eV, and six fell, by 3 to 23%, so a lower hop is often missed. Converged again in cells four times as large, in r²SCAN at the lower cutoff, 13 barriers moved by 0.06 eV (root mean square; 4% of their mean), and one of them by about 20%. Another, which moves 26 atoms, didn't converge there. At the same structures, 94 r²SCAN barriers, none of them O₂'s, differed in VASP by 0.05 eV (root mean square; 4% of their mean), and the oxide ion's by 9%. Against the RPA at the same structures, 131 barriers of F, Cl, N₂ and the oxide ion differed by 8% in r²SCAN, 4% in HSE06, 5% in DD-PBE0 and 14% in HISS (root mean squares, over their mean of 1.3 eV). These defects' prefactors weren't tested, and nor was the harmonic approximation.", "lab_check": "We know of no measured barrier or rate that is surely this defect's, so these values are unchecked.", "cell": {"atoms": "In12 Ga48 Zn12 O102", "side_Å": 12.89, "film's_density_g/cm³": 5.53}, "site": "cell 7, site 161, an O that was chosen at random, apart from its cell's others", "charges": [{"charge": "−1", "start": {"it_is": "a chloride ion", "its_anions": [{"atom": "Cl", "its_metals_(and_how_many_O_each_has)": "Zn at 2.43 Å (4 O), In at 2.83 Å (5 O), In at 3.00 Å (5 O)", "Bader_charge_e": -0.7}]}, "search": "42 relaxations at neighbouring places, 31 NEBs and 35 saddles, some of which may be the same", "hops": [{"hop": "Cl moves to another place", "its_move_Å": 2.4, "its_metals": {"kept": "In", "lost": "InZn", "gained": "GaZn2"}, "saddles_on_the_way": 2, "film's_change": {"furthest_move": "Cl by 2.40 Å", "move_over_0.5_Å": "1 Cl, 11 O, 3 Ga, 2 Zn and 1 In", "bonds_broken": "1 In–O, 2 Ga–O and 2 Zn–O", "bonds_made": "2 In–O, 4 Ga–O and 2 Zn–O"}, "saddle": {"its_unstable_mode_moves_most": "Ga", "its_anions": [{"atom": "Cl", "its_metals_(and_how_many_O_each_has)": "Ga at 2.61 Å (4 O), In at 2.63 Å (5 O), Ga at 2.68 Å (4 O), Zn at 2.73 Å (5 O), Zn at 2.76 Å (4 O), Zn at 2.78 Å (4 O)", "Bader_charge_e": -0.7}], "moving_O's_metals": "Ga at 1.84 Å (5 O), Ga at 1.90 Å (4 O), Zn at 1.97 Å (4 O)", "atoms_within_3.5_Å_of_the_moving_O_xyz": "O 0.00 0.00 0.00; Ga -0.65 1.55 -0.75; Ga 1.38 0.76 1.05; Zn -1.63 -1.04 0.39; O 1.36 2.13 -0.25; O -2.49 0.51 -0.71; Cl 0.20 -1.19 2.46; Ga 1.59 -1.88 -1.25; O 2.80 -0.32 0.59; O -0.05 1.68 -2.44; O 1.38 -2.64 0.32; O -1.27 -2.92 -0.25; O 0.48 -1.87 -2.69; O -1.65 2.93 -0.07; O 1.33 1.52 2.74; Zn 1.95 1.69 -2.25", "imaginary_wavenumber_cm⁻¹": 66}, "end": {"it_is": "a chloride ion", "its_anions": [{"atom": "Cl", "its_metals_(and_how_many_O_each_has)": "Zn at 2.63 Å (4 O), Zn at 2.65 Å (5 O), In at 2.66 Å (5 O), Ga at 2.68 Å (4 O)", "Bader_charge_e": -0.7}]}, "end_over_the_start_eV": {"r²SCAN": 0.58, "HSE06": 0.57, "DD-PBE0": 0.61, "HISS": 0.78, "HSE06, relaxed": 0.58}, "barrier_eV": {"r²SCAN": 0.96, "HSE06": 1.01, "DD-PBE0": 1.07, "HISS": 1.26, "HSE06, relaxed": 1.01}, "barrier's_range_across_methods": {"eV": 0.3, "percent_of_their_mean": 28}, "repeats": [{"method": "Exact exchange with RPA correlation in our DFT code, on r²SCAN's orbitals, with a screening cutoff of 200 eV and at the same k-point and structures. The program warns of so coarse a mesh, but in one InGaZnO₄ cell a 2×2×2 one moved a level and two barriers of vacancies or H by under 0.01 eV (about 1% of a barrier).", "barrier_eV": 0.99}], "zero-point_change_eV": -0.05, "rates": {"100 °C": {"prefactor_THz": 25.0, "log10_of_the_rate_per_second": {"r²SCAN": 0.5, "HSE06": -0.2, "DD-PBE0": -1.1, "HISS": -3.6, "HSE06, relaxed": -0.3}, "range_in_decades": 4.1}, "250 °C": {"prefactor_THz": 19.0, "log10_of_the_rate_per_second": {"r²SCAN": 4.1, "HSE06": 3.6, "DD-PBE0": 2.9, "HISS": 1.2, "HSE06, relaxed": 3.5}, "range_in_decades": 2.9}, "400 °C": {"prefactor_THz": 17.0, "log10_of_the_rate_per_second": {"r²SCAN": 6.1, "HSE06": 5.7, "DD-PBE0": 5.2, "HISS": 3.8, "HSE06, relaxed": 5.6}, "range_in_decades": 2.3}}, "notes": ["Much of the cell rearranges on the way, so its barrier and prefactor may depend strongly on the cell's size."]}, {"hop": "Cl moves to another place", "its_move_Å": 3.84, "its_metals": {"kept": "none", "lost": "In2Zn", "gained": "GaZn"}, "saddles_on_the_way": 3, "film's_change": {"furthest_move": "Cl by 3.84 Å", "move_over_0.5_Å": "1 Cl, 10 O, 3 Ga, 2 Zn and 1 In", "bonds_broken": "1 In–O, 2 Ga–O and 2 Zn–O", "bonds_made": "2 In–O, 4 Ga–O and 2 Zn–O"}, "saddle": {"its_unstable_mode_moves_most": "Cl", "its_anions": [{"atom": "Cl", "its_metals_(and_how_many_O_each_has)": "In at 2.54 Å (4 O), Ga at 2.57 Å (4 O)", "Bader_charge_e": -0.67}], "atoms_within_3.5_Å_of_the_moving_Cl_xyz": "Cl 0.00 0.00 0.00; In -2.46 -0.09 -0.62; Ga -0.12 -0.91 -2.40; O -1.40 0.49 -2.36; O 2.41 -0.97 1.08; O 0.96 -2.19 -1.57; O -2.45 0.48 1.44; Ga 2.41 -1.49 -0.71; O -0.22 0.64 2.87; Ga -1.44 1.96 1.86; Ga -1.54 -0.72 2.68; O 2.65 -0.22 -2.00; O -0.19 3.11 1.18; O -0.14 -2.12 2.68; Ga 1.63 -1.70 2.58", "imaginary_wavenumber_cm⁻¹": 43}, "end": {"it_is": "a chloride ion", "its_anions": [{"atom": "Cl", "its_metals_(and_how_many_O_each_has)": "Ga at 2.38 Å (4 O), Zn at 2.58 Å (4 O)", "Bader_charge_e": -0.67}]}, "end_over_the_start_eV": {"r²SCAN": 0.39, "HSE06": 0.37, "DD-PBE0": 0.41, "HISS": 0.6, "HSE06, relaxed": 0.38}, "barrier_eV": {"r²SCAN": 1.15, "HSE06": 1.15, "DD-PBE0": 1.2, "HISS": 1.35, "HSE06, relaxed": 1.17}, "barrier's_range_across_methods": {"eV": 0.2, "percent_of_their_mean": 17}, "zero-point_change_eV": -0.01, "rates": {"100 °C": {"prefactor_THz": 0.7, "log10_of_the_rate_per_second": {"r²SCAN": -3.8, "HSE06": -3.7, "DD-PBE0": -4.4, "HISS": -6.5, "HSE06, relaxed": -3.9}, "range_in_decades": 2.7}, "250 °C": {"prefactor_THz": 0.62, "log10_of_the_rate_per_second": {"r²SCAN": 0.7, "HSE06": 0.7, "DD-PBE0": 0.2, "HISS": -1.3, "HSE06, relaxed": 0.6}, "range_in_decades": 1.9}, "400 °C": {"prefactor_THz": 0.59, "log10_of_the_rate_per_second": {"r²SCAN": 3.1, "HSE06": 3.1, "DD-PBE0": 2.8, "HISS": 1.6, "HSE06, relaxed": 3.0}, "range_in_decades": 1.5}}, "notes": ["Much of the cell rearranges on the way, so its barrier and prefactor may depend strongly on the cell's size."]}], "barriers_of_the_other_hops_that_were_found,_in_r²SCAN_at_the_lower_cutoff_eV": [1.94, 2.01, 2.3, 2.7], "notes": ["While its hops were searched, it settled 0.07 eV under the first search's lowest form, in r²SCAN, and they start from there."]}], "note_on_the_runs": "A run of rough relaxations has up to four, with the time of all and the steps of the longest.", "run_times": ["rough r²SCAN relaxations of a search, in our DFT code, 12 runs (175 atoms): 127 to 1,263 s each on 4 vCPUs (AMD EPYC, AMD EPYC 9755, Intel Xeon).", "rough r²SCAN bands, with their saddles and descents, in our DFT code, 31 runs (175 atoms): 252 to 5,172 s each on 4 vCPUs (AMD EPYC, Intel Xeon).", "r²SCAN saddle search and single point, in our DFT code, 2 runs (175 atoms): 326 to 371 s each on 8 vCPUs (AMD EPYC 9755).", "single points in HSE06, DD-PBE0, HISS, with the search for lower states, in our DFT code, 4 runs (175 atoms): 40 to 62 s each on one H100.", "HSE06 saddle search and single point, in our DFT code, 2 runs (175 atoms): 32 to 35 s each on one H100.", "r²SCAN relaxation and single point, in our DFT code, 2 runs (175 atoms): 258 to 260 s each on 8 vCPUs (AMD EPYC, AMD EPYC 9755).", "HSE06 relaxation and single point, in our DFT code, 2 runs (175 atoms): 26 to 28 s each on one H100.", "the whole cell's rough r²SCAN force constants, by finite differences, in our DFT code, 3 runs (175 atoms): 180 to 258 s each on one H100.", "single point with r²SCAN, then the RPA, in our DFT code, 2 runs (175 atoms): 93 to 101 s each on one H100."]}